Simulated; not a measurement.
{"formula": "FrRb2I3", "space_group": "P-3m1", "property": "orbital make-up of the electronic states", "method": {"name": "r²SCAN+rVV10, with Löwdin's projections of the states", "program": "our DFT code", "known_error": "In our tests on 61 crystals, our DFT code and VASP agreed within 0.05 eV on a centre and 1 point on a share nine times in ten, but another choice of orbitals often changes a share by 10 to 60% of itself, and typically moves a centre by 0.1 eV, or by 0.3 for an early metal's d and 0.7 for a metal's p."}, "notes": ["Our DFT code projects the states on free atoms' orbitals, made orthogonal by Löwdin's method, and our own script averages over energy, so counts and shares are approximate.", "A shell's centre is the mean energy of the middle 80% of its filled states, over all its element's atoms, and its marks are the means around their 10% and 90% points. Its count includes its share of the bonds, so a formally empty shell has one too.", "Energies are from the valence-band top, and states are counted down to −17 eV. A shell may have gaps between its marks, so its centre is a mean and needn't be a level. Weight in a distant band can pull a mark far out, and the centre too.", "The shares of the highest filled and the lowest empty state are means over any states that are degenerate with them. Those within 0.3 eV can differ, since a flatter band nearby can outweigh that state.", "These states are calculated without spin–orbit coupling, which would split I 5p and Rb 4p.", "The remaining notes are on the crystal's structure and ground state.", "Nearly all the compounds of Fr from which the hull is built are copies of like elements' compounds, so a missing competing phase is likelier than usual.", "The gap of a halide in r²SCAN+rVV10 is typically 25 to 35% too narrow, by our tests.", "With spin–orbit coupling a gap in r²SCAN+rVV10 is usually too narrow, so it needn't be nearer the real one than the gap without."], "caution": "Some of these results are doubtful; see the notes after them.", "values": {"filled_shells": {"Rb 4p": {"electrons_per_atom": 6.0, "centre_eV": -9.37, "lower_mark_eV": -9.5, "upper_mark_eV": -9.3}, "I 5p": {"electrons_per_atom": 5.7, "centre_eV": -0.41, "lower_mark_eV": -0.8, "upper_mark_eV": -0.2}}, "shares_within_0.3_eV_of_the_valence_band_top_percent": {"I 5p": 97, "the rest": 3}, "shares_within_0.3_eV_of_the_conduction_band_bottom_percent": {"I 5p": 3, "the rest": 97}, "shares_of_the_highest_filled_state_percent": {"I 5p": 98, "the rest": 2}, "shares_of_the_lowest_empty_state_percent": {"I 5p": 1, "the rest": 99}}, "structure": {"cell": {"a": 5.261, "c": 13.049}, "sites": [["Fr", "1a", 0, 0, 0], ["Rb", "2d", "1/3", "2/3", 0.3425], ["I", "1b", 0, 0, 0.5], ["I", "2d", "1/3", "2/3", 0.8146]], "relaxed_in": "r²SCAN+rVV10", "starting_structure": "a guess, made by putting other elements into another crystal's structure, with its cell estimated from like compounds, by learned potentials and a fit to DFT's volumes"}, "ground_state": {"method": "r²SCAN+rVV10", "program": "our DFT code", "energy_above_hull_meV_per_atom": 21, "magnetic_order": "none"}, "notes_on_the_results": {"notes": ["The highest energy at which Rb 4p holds most of the states is −9.17 eV, and the next band begins 3.15 eV above that.", "The rest of the states lies in shells that aren't named, such as most elements' outer s, or in no orbital, as between the atoms. At the conduction-band bottom it is so large that the named shells are a poor description. Most metals' empty p shells aren't projected on, so their neighbours' counts and shares take in part of that weight."]}, "run_times": {"this_property": ["Our DFT code, r²SCAN+rVV10 single point with density of states (6 atoms, 108 k-points, 720-point k-mesh for the density of states): 9 s on 16 vCPUs (AMD EPYC)."]}}